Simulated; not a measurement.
{"formula": "Sr3MnN4", "space_group": "P1", "property": "Bader charges", "method": {"name": "r²SCAN, with Bader's analysis of the density", "program": "our DFT code", "known_error": "In our tests on over 100 crystals, our DFT code's and VASP's mean charges of an element differed by 0.01 e in the median, and by about 0.3 e at most, in perchlorates, where our DFT code's match a calculation with all the electrons."}, "notes": ["Sites are numbered by element in the order of the structure's list, and are given only where an element's atoms differ by 0.05 e or more.", "A Bader charge is not an oxidation state: in a salt it's usually smaller, and in an alloy it also counts how the atoms share the space.", "Our own script averages the atoms' charges, and gives any maximum of the density on a bond between two like atoms of a non-metal or metalloid to those atoms.", "Electrons between the atoms, as in an electride, count as an atom's unless the density has a maximum there.", "The remaining notes are on the crystal's structure and ground state.", "r²SCAN can give a metal moments that are too large, or that the real one lacks, and can choose the wrong order."], "caution": "The crystal's structure or ground state is in some doubt; see the notes after the results.", "values": {"mean_charges_e": {"Sr": 1.46, "Mn": 1.54, "N": -1.48}, "charges_of_unlike_sites_e": {"Sr1": 1.49, "Sr2": 1.49, "Sr3": 1.47, "Sr4": 1.47, "Sr5": 1.44, "Sr6": 1.48, "Sr7": 1.51, "Sr8": 1.45, "Sr9": 1.45, "Sr10": 1.44, "Sr11": 1.41, "Sr12": 1.48, "N1": -1.44, "N2": -1.54, "N3": -1.42, "N4": -1.57, "N5": -1.6, "N6": -1.53, "N7": -1.47, "N8": -1.47, "N9": -1.55, "N10": -1.32, "N11": -1.61, "N12": -1.48, "N13": -1.54, "N14": -1.29, "N15": -1.62, "N16": -1.3}, "mean_basin_volumes_Å3": {"Sr": 17.9, "Mn": 8.1, "N": 17.5}}, "structure": {"cell": {"a": 6.417, "b": 9.005, "c": 9.313, "alpha": 83.87, "beta": 80.85, "gamma": 88.02}, "sites": [["Sr", "1a", 0, 0, 0], ["Sr", "1a", 0.0079, 0.5265, 0.4703], ["Sr", "1a", 0.0705, 0.8985, 0.4165], ["Sr", "1a", 0.2266, 0.4798, 0.8479], ["Sr", "1a", 0.2604, 0.2518, 0.2458], ["Sr", "1a", 0.3564, 0.9056, 0.7235], ["Sr", "1a", 0.4639, 0.7052, 0.127], ["Sr", "1a", 0.5267, 0.2759, 0.5949], ["Sr", "1a", 0.6126, 0.9796, 0.3387], ["Sr", "1a", 0.7411, 0.3376, 0.8705], ["Sr", "1a", 0.7667, 0.3693, 0.2361], ["Sr", "1a", 0.8331, 0.7416, 0.7709], ["Mn", "1a", 0.0573, 0.1656, 0.5848], ["Mn", "1a", 0.4894, 0.0596, 0.0227], ["Mn", "1a", 0.5033, 0.6283, 0.5507], ["Mn", "1a", 0.9827, 0.6533, 0.0897], ["N", "1a", 0.0757, 0.3229, 0.6677], ["N", "1a", 0.1247, 0.5165, 0.1843], ["N", "1a", 0.1483, 0.7423, 0.9463], ["N", "1a", 0.2353, 0.6908, 0.5924], ["N", "1a", 0.3126, 0.1074, 0.4931], ["N", "1a", 0.3179, 0.9773, 0.1759], ["N", "1a", 0.361, 0.192, 0.9203], ["N", "1a", 0.5287, 0.5154, 0.4095], ["N", "1a", 0.58, 0.5184, 0.7035], ["N", "1a", 0.6027, 0.9222, 0.9285], ["N", "1a", 0.6729, 0.1575, 0.1023], ["N", "1a", 0.6773, 0.7751, 0.5307], ["N", "1a", 0.8033, 0.5568, 0.0105], ["N", "1a", 0.8655, 0.7803, 0.1954], ["N", "1a", 0.9076, 0.2005, 0.4338], ["N", "1a", 0.9765, 0.016, 0.6976]], "relaxed_in": "r²SCAN", "starting_structure": "a guess, made by putting other elements into a known structure and scaling its cell"}, "ground_state": {"method": "r²SCAN", "program": "our DFT code", "energy_above_hull_meV_per_atom": 84, "magnetic_order": "ferromagnetic", "kind_of_order_is_decided_in_this_method": false}, "notes_on_the_results": {"notes": ["The remaining notes are on the crystal's structure and ground state.", "The crystal's relaxation began in space group Pmn2_1 with 16 atoms in the primitive cell, and didn't keep that symmetry.", "The magnetic order is undecided, since an order that lay near or below parallel spins in rougher runs has no final run on this structure.", "Without a U, r²SCAN may turn an insulating nitride with moments into a metal: in our tests HSE06 opened a gap of over 0.3 eV in 12 of 40 such metals."]}, "run_times": {"this_property": ["Our DFT code, r²SCAN single point with Bader charges (64 atoms, 96 k-points, spin-polarised): 34 min on 16 vCPUs (AMD EPYC)."]}}